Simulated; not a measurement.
{"step": "SiHOC(CH3)(CHC(CH3)(O))* → SiOC(CH3)(CHC(CH3)(O))* + H*", "face": "MnP-type RhSi(011)", "method": "r²SCAN+rVV10 single points in two plane-wave PAW programs, our DFT code and VASP 6.6.1 (at 600 eV, mostly on its GW or hard potentials, with real-space projectors and from a rough start in RPBE), on a saddle and the minima on its two sides, as rev-vdW-DF2 made them from a learned potential's path. They share the slab of 96 atoms, the k-mesh and the smearing. Both values are without spin, so that they can be compared. rev-vdW-DF2 found no moment at the saddle, though r²SCAN may have a lower, magnetic state. The minima needn't be the lowest states of the reactants and products, and a star marks what is adsorbed. This tests the programs, and says nothing of the functional's own error.", "bonded": {"before": "O to 1 Si; C to 1 Si; Si to 3 Rh and 2 Si; H to 1 Rh", "top": "O to 1 Si; C to 1 Si; Si to 3 Rh and 2 Si; H to 1 Rh", "after": "O to 1 Si; C to 1 Si; Si to 3 Rh and 2 Si; H to 2 Rh"}, "top_above_the_minimum_before_it_eV": {"our DFT code": 0.145, "VASP": 0.148, "difference": "0.003 eV, 2.0% of their mean size"}, "top_above_the_minimum_after_it_eV": {"our DFT code": 0.018, "VASP": 0.02, "difference": "0.002 eV, of values near zero"}, "run_times": ["r²SCAN+rVV10 single point on a slab in our DFT code, with a search for lower electronic states, 3 runs (112 atoms): 170 to 564 s each on 16 vCPUs (AMD EPYC, Intel Xeon)."]}